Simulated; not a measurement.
{"reaction": "Hf(MeCp)2(CH3)2 + SiH3OH → Hf(OSiH3)(MeCp)(CH3)2 + MeCpH", "site": "SiH3OH stands for a lone silanol, in its smallest model. The surface is silica.", "what": "Exchange. It breaks Hf–C and H–O, and makes Hf–O and H–C.", "abbreviations": {"MeCpH": "1-methylcyclopentadiene, C6H8", "MeCp": "methylcyclopentadienyl, C6H7"}, "about": "In area-selective deposition, unwanted growth often starts at a few sites or flaws of the surface that should stay bare. This is one first reaction at such a site, of a precursor, a fragment of one, an inhibitor, a co-reactant or a by-product. The second reactant is a small molecule that stands for one site of a surface, and its other groups only cap the bonds that would go on into the solid. It's free in the gas, so it lacks the solid's stiffness, crowding and neighbouring sites, and a cap that bends round and binds can set a value or a trend. Each molecule is taken as a monomer, though some dimerise, as many of Al's do. The entropies and rates are those of two free molecules, so they don't give a chance of sticking to a surface. The reaction was listed by rule, so the same pair may react faster in another way, and its molecules may never have been made. A complex may be held by a cap, and needn't be the lowest. Formulas show which atoms were joined at the start, and no multiple bonds.", "method": {"program": "PySCF 2.15.1, in Gaussian basis sets with density fitting. Elements beyond Kr have scalar-relativistic core potentials, and lighter ones no relativity.", "search": "The learned potential OrbMol-v2 searched each molecule's shapes, conformers and spins. It sought the path from random guesses with the bonds half made, and by drawing the free molecules together, and followed each saddle down on both sides. Isomers of one complex are taken to interconvert freely.", "structures": "The lowest few forms of each molecule and the lowest path's saddles were relaxed in ωB97X-D3(BJ), in def2-TZVP with def2-SVP on C and H. So were that path's intermediates, and the reactants' complex and the deepest one where the potential binds them by over 34 kJ/mol, in one whole spin. That functional also gave the harmonic vibrations (by finite differences), the dipoles, the Mayer bond orders and the Hirshfeld charges, whose free atoms are spherical, spin-restricted Hartree–Fock ones.", "energies": "Single points on those structures in def2-TZVPD, with no counterpoise correction. ωB97M-V is the main method, and each molecule has the spin that is lowest in it. Open shells are unrestricted, and so is a singlet saddle, pair's complex or molecule with a partly filled d shell, where ωB97X-D3(BJ) finds that lower. Those states were tested for stability only in that functional, from which the others start. The d⁰ molecules of Cr, Ru and Os were tested too, unless a doubt says otherwise, but are taken as open shells only where all four functionals prefer that by 8 kJ/mol or more, since exact exchange favours it. Other singlet molecules are restricted and untested. r²SCAN has no exact exchange, and usually puts barriers too low. Spin–orbit coupling is left out, but for the levels of free O, OH and halogen atoms, which are from separate first-order PBE0 runs in our DFT code.", "thermal_terms": "Ideal gases at 1 bar, of rigid rotors with unscaled harmonic vibrations, each in one conformer. The entropy of modes under about 100 cm⁻¹ is damped by Grimme's formula. All the methods share these terms.", "rates": "Transition-state theory from the free reactants over each saddle, with Eckart's tunnelling. That is in series with their meeting, as hard spheres 5 Å across, and with the products' parting, by detailed balance with such a meeting (or for a single product, with its falling apart at kT/h). They're forward rates, in the limit of high pressure, with any complex in a steady state. An error of 10 kJ/mol changes one eightfold at 300 °C. The shared entropies' error can be tenfold too, and isn't in the spread."}, "known_errors": ["Against measurements on small molecules, ωB97M-V missed three of our five marks. Its reaction enthalpies are off by 7 kJ/mol on average (8%) in 27 cases with no transition metal, which passed, and by 20 (24%) in 14 with one, which missed. Its 16 rates of abstraction are off threefold on average, which passed. Its 12 other rates are off twentyfold, and their changes between like cases by 106%, which missed. The worst are its only two of transition metals: Ti(NMe2)4 with NH3 is ten million times too slow, for no known reason, and Fe(CO)4 with H2, which changes spin, 20,000 times too fast. Its 20 activation energies are off by 7 kJ/mol (42%), which missed. In that order CCSD(T), which lacks that Ti case, is off by 6%, 16%, elevenfold, eightfold and 21%. Four more cases have no calculated rate. Nearly all the rates are of silanes and germanes, and none is of Mo, W, Ru, Rh or Ir, nor of an exchange between centres, a silylation, an addition to an oxo or a transfer of O.", "In 47 random cases with a rate, most of them small, a separate search from other random starts gave one over ten times higher in 1 (2%), by 300,000 times, and over ten times lower in 2.", "DFT refines only the potential's lowest saddle for a stage, unless that fails. ", "No site's model was checked against a measurement on a surface. So a small difference between two sites may be chance."], "molecules": {"Hf(MeCp)2(CH3)2": {"spin": "singlet", "reacting_bonds": ["Hf–C 2.49 Å, order 0.36; summed over that group's 5 donor atoms, 1.62"], "charges_e": ["Hf +0.53"], "dipole_D": 1.94, "symmetry_number": 2}, "SiH3OH": {"spin": "singlet", "reacting_bonds": ["H–O 0.96 Å, order 0.94"], "dipole_D": 1.35, "symmetry_number": 1}, "Hf(OSiH3)(MeCp)(CH3)2": {"spin": "singlet", "reacting_bonds": ["Hf–O 1.95 Å, order 0.96"], "charges_e": ["Hf +0.69"], "dipole_D": 1.92, "symmetry_number": 1}, "MeCpH": {"spin": "singlet", "reacting_bonds": ["H–C 1.11 Å, order 0.92"], "dipole_D": 0.74, "symmetry_number": 1}}, "reaction_enthalpy_at_298_K_kJ_mol": {"ωB97M-V": -5.2, "PW6B95-D3(BJ)": 1.4, "PBE0-D3(BJ)": -7.5, "r²SCAN-D4": -16.3, "range": "17.7 kJ/mol, of values near zero", "signs": "too near zero to tell"}, "of_which_zero_point_kJ_mol": -7.3, "reaction_entropy_at_298_K_J_mol_K": 59.0, "ωB97M-V_reaction_free_energy_at_1_bar_kJ_mol": {"100 °C": -26.4, "200 °C": -30.9, "300 °C": -35.1, "400 °C": -39.2}, "paths": [{"whole_spin": "singlet", "tries": 176, "path": "The lowest found. A lower one may exist.", "stages": [{"saddle_between": "the reactants' complex and the products' complex, by descents on the potential, whose saddle is like this one", "imaginary_mode_cm-1": "1197i", "enthalpy_over_the_free_reactants_at_298_K_kJ_mol": {"ωB97M-V": 63.2, "PW6B95-D3(BJ)": 67.7, "PBE0-D3(BJ)": 54.4, "r²SCAN-D4": 43.6, "range": "24.1 kJ/mol, 42% of their mean size", "signs": "agree"}, "of_which_zero_point_kJ_mol": -10.8, "entropy_at_298_K_J_mol_K": -171.0, "parting": ["Hf–C 2.62 Å, order 0.38; summed over that group's 5 donor atoms, 0.72", "H–O 1.24 Å, order 0.36"], "forming": ["Hf–O 2.14 Å, order 0.52", "H–C 1.38 Å, order 0.49"], "charge_on_the_first_reactants_atoms_e": 0.07, "structure_Å": "Hf 0.00 0.00 0.00; C 0.05 -0.25 2.23; H 0.56 0.64 2.65; H 0.54 -1.14 2.65; H -0.98 -0.23 2.61; C -1.53 1.64 0.32; H -1.89 2.17 -0.58; H -1.12 2.40 1.00; H -2.42 1.22 0.82; C 1.39 -2.77 -1.71; H 1.98 -3.15 -0.87; H 1.99 -2.02 -2.24; H 1.21 -3.61 -2.40; C 0.08 -2.19 -1.24; C -0.77 -1.32 -1.98; H -0.57 -0.94 -2.98; C -1.93 -1.05 -1.19; H -2.76 -0.40 -1.47; C -1.78 -1.74 0.03; H -2.48 -1.71 0.87; C -0.55 -2.44 0.00; H -0.14 -3.05 0.81; C 3.59 3.03 0.20; H 3.06 3.78 0.81; H 4.42 3.53 -0.32; H 4.03 2.29 0.90; C 2.65 2.37 -0.77; C 1.28 2.54 -0.85; H 0.68 3.23 -0.26; C 0.77 1.65 -1.88; H -0.25 1.65 -2.27; C 1.85 0.97 -2.44; H 1.81 0.25 -3.26; C 3.03 1.33 -1.70; H 4.06 1.11 -2.01; O 2.11 -0.30 0.11; H 2.69 0.39 -0.74; Si 3.06 -1.02 1.25; H 3.15 -0.21 2.49; H 2.54 -2.37 1.58; H 4.42 -1.16 0.67"}]}], "rates": {"°C": [100, 200, 300, 400], "log10_rate_constant_cm3_per_molecule_and_s": {"ωB97M-V": [-23.9, -22.1, -20.9, -20.0], "PW6B95-D3(BJ)": [-24.5, -22.6, -21.3, -20.3], "PBE0-D3(BJ)": [-22.6, -21.1, -20.1, -19.3], "r²SCAN-D4": [-21.1, -19.9, -19.1, -18.5], "range": [3.4, 2.7, 2.2, 1.8]}, "ωB97M-V_log10_chance_per_collision": [-14.4, -12.7, -11.5, -10.7], "ωB97M-V_limited_at_300_°C_by": "a saddle", "ωB97M-V_tunnelling_factor_at_the_highest_saddle": [2.8, 1.9, 1.5, 1.3]}, "doubts": ["Some of these results are doubtful; see the notes after them."], "notes_on_the_results": {"doubts": ["On the potential the singlet saddle's descent towards the reactants stops in a strained form, about 50 kJ/mol over them. The way between the two wasn't sought, so the barrier may be higher."]}, "run_times": ["search over shapes, conformers and spins, with the learned potential OrbMol-v2, 2 runs (27 to 35 atoms): 100 to 327 s each on 16 vCPUs (AMD EPYC, Intel Xeon).", "ωB97X-D3(BJ) relaxations and vibrations, and single points in four functionals, in PySCF, 2 runs (27 to 35 atoms): 2,728 to 4,568 s each on 16 vCPUs (AMD EPYC).", "search over shapes, conformers and spins, with the learned potential OrbMol-v2, 2 runs (6 to 14 atoms): 14 to 27 s each on 4 vCPUs (AMD EPYC).", "ωB97X-D3(BJ) relaxations and vibrations, and single points in four functionals, in PySCF, 2 runs (6 to 14 atoms): 55 to 354 s each on 4 vCPUs (AMD EPYC).", "search for a reaction's path, with the learned potential OrbMol-v2, 2 runs (41 atoms): 2,617 to 3,392 s each on 16 vCPUs (AMD EPYC).", "ωB97X-D3(BJ) saddle search and vibrations, and single points in four functionals, in PySCF (41 atoms): 10,285 s on 32 vCPUs (AMD EPYC)."]}